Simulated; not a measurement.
{"formula": "Sr13Si14O", "space_group": "C2/m", "property": "Bader charges", "method": {"name": "r²SCAN, with Bader's analysis of the density", "program": "our DFT code", "known_error": "In our tests on over 100 crystals, our DFT code's and VASP's mean charges of an element differed by 0.01 e in the median, and by about 0.3 e at most, in perchlorates, where our DFT code's match a calculation with all the electrons."}, "notes": ["Sites are numbered by element in the order of the structure's list, and are given only where an element's atoms differ by 0.05 e or more.", "A Bader charge is not an oxidation state: in a salt it's usually smaller, and in an alloy it also counts how the atoms share the space.", "Our own script averages the atoms' charges, and gives any maximum of the density on a bond between two like atoms of a non-metal or metalloid to those atoms.", "Electrons between the atoms, as in an electride, count as an atom's unless the density has a maximum there."], "structure": {"cell": {"a": 22.078, "b": 4.828, "c": 16.876, "beta": 125.16}, "sites": [["Sr", "2a", 0, 0, 0], ["Sr", "4i", 0.31, 0, 0.1115], ["Sr", "4i", 0.3097, 0, 0.3574], ["Sr", "4i", 0.3175, 0, 0.6091], ["Sr", "4i", 0.3484, 0, 0.8845], ["Sr", "4i", 0.4976, 0, 0.1491], ["Sr", "4i", 0.4983, 0, 0.38], ["Si", "4i", 0.0634, 0, 0.3096], ["Si", "4i", 0.0667, 0, 0.5505], ["Si", "4i", 0.0695, 0, 0.7902], ["Si", "4i", 0.1299, 0, 0.2376], ["Si", "4i", 0.1318, 0, 0.9608], ["Si", "4i", 0.1363, 0, 0.4833], ["Si", "4i", 0.1421, 0, 0.725], ["O", "2b", 0, 0.5, 0]], "relaxed_in": "r²SCAN", "starting_structure": "a guess, made by putting other elements into another crystal's structure, and relaxing or resizing it with learned potentials"}, "values": {"mean_charges_e": {"Sr": 1.33, "Si": -1.12, "O": -1.54}, "charges_of_unlike_sites_e": {"Sr1": 1.36, "Sr2": 1.31, "Sr3": 1.3, "Sr4": 1.29, "Sr5": 1.38, "Sr6": 1.33, "Sr7": 1.33, "Si1": -0.85, "Si2": -0.85, "Si3": -0.85, "Si4": -1.62, "Si5": -1.59, "Si6": -1.06, "Si7": -1.06}, "mean_basin_volumes_Å3": {"Sr": 20.8, "Si": 32.1, "O": 16.2}}, "ground_state": {"method": "r²SCAN", "program": "our DFT code", "energy_above_hull_meV_per_atom": 6, "magnetic_order": "none"}, "run_times": {"this_property": ["Our DFT code, r²SCAN single point with Bader charges (28 atoms, 120 k-points): 32 s on 16 vCPUs (AMD EPYC)."]}}